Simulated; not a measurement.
{"series": "OH replaced by X (5.0 per nm², or 2/3 for each (1×1) cell of the unreconstructed face), on a rearranged form of hydroxylated hexagonal La₂O₃(0001), with OH", "what_changes": "the halogen X", "about": "These values are gathered from the members' own records, and the series may have further members that aren't given here. A pair of members is compared in the methods that have both. The methods disagree on it if two put it in opposite orders, each by more than any stated margin, and it's otherwise too close to tell if one is within that margin. Signs are counted likewise. A percentage is null where the mean size is within the margin. Agreement between methods doesn't show that they're right.", "quantities": [{"quantity": "the mean energy of OH(surface) + HX(g) → X(surface) + H₂O(g), in eV", "methods_and_checks": ["r²SCAN+rVV10, on the lowest structures that a search on learned potentials and DFT's relaxations found. A mean or a change counts from the starting surface. RPBE, rev-vdW-DF2 and HSE06 are single points on the r²SCAN+rVV10 structures and lattice, and of those only rev-vdW-DF2 has dispersion. The cell keeps the untreated lattice, so a modified layer can be strained. Energies have no zero-point, thermal or spin–orbit terms, and none is a barrier. These values haven't been checked against measurements. The starting surface is a rearranged form, which a search with nothing added found below the surface as it was first made."], "members": [{"member": "F", "note": "The added atoms lie on the surface, and break none of its back bonds.", "r²SCAN+rVV10": -0.87, "RPBE": -0.9, "rev-vdW-DF2": -0.82, "HSE06": -0.88}, {"member": "Cl", "note": "Back bonds broken in the cell, besides those of the atoms that were exchanged: 2. Added atoms that lie beneath a neighbour: 0. New bonds among the surface's own atoms: 5 La–O. These changes count from a shifted, turned or mirrored copy of the starting surface, which is nearer to this structure.", "r²SCAN+rVV10": -0.96, "RPBE": -0.83, "rev-vdW-DF2": -0.89, "HSE06": -0.93}, {"member": "Br", "note": "Back bonds broken in the cell, besides those of the atoms that were exchanged: 2. Added atoms that lie beneath a neighbour: 0. New bonds among the surface's own atoms: 5 La–O. These changes count from a shifted, turned or mirrored copy of the starting surface, which is nearer to this structure.", "r²SCAN+rVV10": -1.03, "RPBE": -0.81, "rev-vdW-DF2": -0.92, "HSE06": -0.97}], "agreement": {"margin": 0.03, "all methods": {"on_each_member's_sign": {"agree": 3, "disagree": 0}, "on_each_pair's_order": {"agree": 0, "disagree": 2, "too_close_to_tell": 1}}, "RPBE against r²SCAN+rVV10": {"on_each_member's_sign": {"agree": 3, "disagree": 0}, "on_each_pair's_order": {"agree": 0, "disagree": 2, "too_close_to_tell": 1}, "mean_difference": 0.107, "mean_absolute_difference_as_percent_of_the_mean_size": 13.3, "mean_absolute_difference_in_changes_between_members_as_percent_of_their_mean_size": 156.2}, "rev-vdW-DF2 against r²SCAN+rVV10": {"on_each_member's_sign": {"agree": 3, "disagree": 0}, "on_each_pair's_order": {"agree": 2, "disagree": 0, "too_close_to_tell": 1}, "mean_difference": 0.0767, "mean_absolute_difference_as_percent_of_the_mean_size": 8.0, "mean_absolute_difference_in_changes_between_members_as_percent_of_their_mean_size": 37.5}, "HSE06 against r²SCAN+rVV10": {"on_each_member's_sign": {"agree": 3, "disagree": 0}, "on_each_pair's_order": {"agree": 3, "disagree": 0}, "mean_difference": 0.0267, "mean_absolute_difference_as_percent_of_the_mean_size": 3.5, "mean_absolute_difference_in_changes_between_members_as_percent_of_their_mean_size": 43.8}}}, {"quantity": "the rise of the vacuum level over the slab's inside, in eV", "methods_and_checks": [{"for": ["F"], "about": "r²SCAN+rVV10, on the lowest structures that a search on learned potentials and DFT's relaxations found. A mean or a change counts from the starting surface. RPBE, rev-vdW-DF2 and HSE06 are single points on the r²SCAN+rVV10 structures and lattice, and of those only rev-vdW-DF2 has dispersion. The cell keeps the untreated lattice, so a modified layer can be strained. Energies have no zero-point, thermal or spin–orbit terms, and none is a barrier. These values haven't been checked against measurements. The starting surface is a rearranged form, which a search with nothing added found below the surface as it was first made."}, {"for": ["Cl", "Br"], "about": "r²SCAN+rVV10, on the lowest structures that a search on learned potentials and DFT's relaxations found. A mean or a change counts from the starting surface. RPBE, rev-vdW-DF2 and HSE06 are single points on the r²SCAN+rVV10 structures and lattice, and of those only rev-vdW-DF2 has dispersion. The cell keeps the untreated lattice, so a modified layer can be strained. Energies have no zero-point, thermal or spin–orbit terms, and none is a barrier. These values haven't been checked against measurements. The starting surface is a rearranged form, which a search with nothing added found below the surface as it was first made. A rebuilt layer's shift of levels depends on the structure that its search ended in, which all the methods share. In 76 such layers a second search moved it by a mean 22% (0.24 eV) in r²SCAN+rVV10, and by up to 2 eV, with a change of sign. It moved 78 plain overlayers' shifts by a mean 4%, and seven of those by 0.05 to 0.5 eV."}], "members": [{"member": "F", "r²SCAN+rVV10": 0.58, "RPBE": 0.56, "rev-vdW-DF2": 0.58, "HSE06": 0.6}, {"member": "Cl", "r²SCAN+rVV10": 2.15, "RPBE": 2.1, "rev-vdW-DF2": 2.07, "HSE06": 2.16}, {"member": "Br", "r²SCAN+rVV10": 2.44, "RPBE": 2.35, "rev-vdW-DF2": 2.32, "HSE06": 2.45}], "agreement": {"margin": 0.03, "all methods": {"on_each_member's_sign": {"agree": 3, "disagree": 0}, "on_each_pair's_order": {"agree": 3, "disagree": 0}}, "RPBE against r²SCAN+rVV10": {"on_each_member's_sign": {"agree": 3, "disagree": 0}, "on_each_pair's_order": {"agree": 3, "disagree": 0}, "mean_difference": -0.0533, "mean_absolute_difference_as_percent_of_the_mean_size": 3.1, "mean_absolute_difference_in_changes_between_members_as_percent_of_their_mean_size": 3.8}, "rev-vdW-DF2 against r²SCAN+rVV10": {"on_each_member's_sign": {"agree": 3, "disagree": 0}, "on_each_pair's_order": {"agree": 3, "disagree": 0}, "mean_difference": -0.0667, "mean_absolute_difference_as_percent_of_the_mean_size": 3.9, "mean_absolute_difference_in_changes_between_members_as_percent_of_their_mean_size": 6.5}, "HSE06 against r²SCAN+rVV10": {"on_each_member's_sign": {"agree": 3, "disagree": 0}, "on_each_pair's_order": {"agree": 3, "disagree": 0}, "mean_difference": 0.0133, "mean_absolute_difference_as_percent_of_the_mean_size": 0.8, "mean_absolute_difference_in_changes_between_members_as_percent_of_their_mean_size": 0.5}}}, {"quantity": "the energy to take off LaX₃(g), in eV", "methods_and_checks": ["r²SCAN+rVV10. Each value is one local removal from the lowest structure that a search found, with ligands from within 5 Å. What stays behind was only relaxed, so a value is an upper bound, and can jump by several eV between members with the atom that was within reach and how well its hole heals. All the methods share those structures, so their agreement doesn't make such a jump a trend in etching. None has been checked against a measurement. RPBE, rev-vdW-DF2 and HSE06 are single points on the r²SCAN+rVV10 structures and lattice, and of those only rev-vdW-DF2 has dispersion. The cell keeps the untreated lattice, so a modified layer can be strained. Energies have no zero-point, thermal or spin–orbit terms, and none is a barrier."], "members": [{"member": "F", "note": "Bonds cut: 4 La–O and 6 La–F. It had 2 of its 3 ligands, and took 1 from other atoms.", "r²SCAN+rVV10": 6.82, "RPBE": 3.67, "rev-vdW-DF2": 6.0, "HSE06": 5.4}, {"member": "Cl", "note": "Bonds cut: 4 La–O and 7 La–Cl. It had 2 of its 3 ligands, and took 1 from other atoms.", "r²SCAN+rVV10": 7.23, "RPBE": 3.86, "rev-vdW-DF2": 6.55, "HSE06": 5.56}, {"member": "Br", "note": "Bonds cut: 4 La–O and 7 La–Br. It had 2 of its 3 ligands, and took 1 from other atoms. With the rest in its lowest known form it would be 6.67 eV in r²SCAN+rVV10.", "r²SCAN+rVV10": 6.82, "RPBE": 3.37, "rev-vdW-DF2": 6.14, "HSE06": 5.1}], "agreement": {"margin": 0.03, "all methods": {"on_each_member's_sign": {"agree": 3, "disagree": 0}, "on_each_pair's_order": {"agree": 2, "disagree": 1}}, "RPBE against r²SCAN+rVV10": {"on_each_member's_sign": {"agree": 3, "disagree": 0}, "on_each_pair's_order": {"agree": 2, "disagree": 0, "too_close_to_tell": 1}, "mean_difference": -3.32, "mean_absolute_difference_as_percent_of_the_mean_size": 47.8, "mean_absolute_difference_in_changes_between_members_as_percent_of_their_mean_size": 73.2}, "rev-vdW-DF2 against r²SCAN+rVV10": {"on_each_member's_sign": {"agree": 3, "disagree": 0}, "on_each_pair's_order": {"agree": 2, "disagree": 0, "too_close_to_tell": 1}, "mean_difference": -0.727, "mean_absolute_difference_as_percent_of_the_mean_size": 10.4, "mean_absolute_difference_in_changes_between_members_as_percent_of_their_mean_size": 34.1}, "HSE06 against r²SCAN+rVV10": {"on_each_member's_sign": {"agree": 3, "disagree": 0}, "on_each_pair's_order": {"agree": 2, "disagree": 0, "too_close_to_tell": 1}, "mean_difference": -1.6, "mean_absolute_difference_as_percent_of_the_mean_size": 23.0, "mean_absolute_difference_in_changes_between_members_as_percent_of_their_mean_size": 73.2}}}]}